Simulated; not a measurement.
{"series": "Local modes of C_Si(+1) across hosts", "what_changes": "the host", "about": "These values are gathered from the members' own records, and the series may have further members that aren't given here. A pair of members is compared in the methods that have both. The methods disagree on it if two put it in opposite orders, each by more than any stated margin, and it's otherwise too close to tell if one is within that margin. Signs are counted likewise. A percentage is null where the mean size is within the margin. Agreement between methods doesn't show that they're right.", "quantities": [{"quantity": "the harmonic wavenumber of the highest local vibrational mode of the defect's light atoms and their neighbours, in cm⁻¹", "methods_and_checks": ["Plane-wave PAW DFT in VASP, by finite displacements, in cells of 64 to 224 sites. Each method relaxes the defect itself, on one fixed lattice. A mode counts as local only outside the host's phonon bands, so a defect with none may still vibrate faster than one whose mode lies in a gap between them. Another method's value is for the mode that is highest in r²SCAN, though it may not be that method's own highest. It's r²SCAN's value times their ratio, which may be from a smaller cell or fewer k-points. A small v is a vacancy. For modes of heavier atoms, r²SCAN passed a check against 45 measured lines in semiconductors, with none in an oxide. It found no mode for one. Its harmonic values of the rest were 2.0% off on average and 9% at worst, and its changes between defects in one host were 8% off, with the right sign in 269 of the 270 that were over 3%. HSE06 was about 2% off, and PBEsol and RPBE 3 to 4% too low."], "members": [{"member": "α-quartz SiO₂", "note": "In r²SCAN it lies 25% above the host's phonon bands. The light atom with the largest share is C (67%), which is nearest to O at 1.27 Å and O at 1.28 Å.", "r²SCAN": 1531.0, "HSE06": 1574.0, "PBEsol": 1512.0, "RPBE": 1475.0}, {"member": "β-Si₃N₄", "note": "In r²SCAN it lies 14% above the host's phonon bands. The light atom with the largest share is C (62%), which is nearest to N at 1.38 Å and N at 1.41 Å.", "r²SCAN": 1273.0, "HSE06": 1305.0, "PBEsol": 1264.0, "RPBE": 1262.0}], "agreement": {"margin": 10.0, "all methods": {"on_each_member's_sign": {"agree": 2, "disagree": 0}, "on_each_pair's_order": {"agree": 1, "disagree": 0}}, "HSE06 against r²SCAN": {"on_each_member's_sign": {"agree": 2, "disagree": 0}, "on_each_pair's_order": {"agree": 1, "disagree": 0}, "mean_difference": 37.5, "mean_absolute_difference_as_percent_of_the_mean_size": 2.7, "mean_absolute_difference_in_changes_between_members_as_percent_of_their_mean_size": 4.3}, "PBEsol against r²SCAN": {"on_each_member's_sign": {"agree": 2, "disagree": 0}, "on_each_pair's_order": {"agree": 1, "disagree": 0}, "mean_difference": -14.0, "mean_absolute_difference_as_percent_of_the_mean_size": 1.0, "mean_absolute_difference_in_changes_between_members_as_percent_of_their_mean_size": 3.9}, "RPBE against r²SCAN": {"on_each_member's_sign": {"agree": 2, "disagree": 0}, "on_each_pair's_order": {"agree": 1, "disagree": 0}, "mean_difference": -33.5, "mean_absolute_difference_as_percent_of_the_mean_size": 2.4, "mean_absolute_difference_in_changes_between_members_as_percent_of_their_mean_size": 17.4}}}]}